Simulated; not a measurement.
{"series": "Covers on the 1.23 nm (111) film of CoSi2 (fluorite) with both faces ending in Si that, as cut, lies 0.77 Å above the next layer, of Co", "what_changes": "the element on its upper face, at 8.2 atoms per nm²", "about": "These values are gathered from the members' own records, and the series may have further members that aren't given here. A pair of members is compared in the methods that have both. The methods disagree on it if two put it in opposite orders, each by more than any stated margin, and it's otherwise too close to tell if one is within that margin. Signs are counted likewise. A percentage is null where the mean size is within the margin. Agreement between methods doesn't show that they're right.", "quantities": [{"quantity": "the change in the ballistic conductance along [10-1], in % of the bare film's", "methods_and_checks": ["Plane-wave DFT in VASP, for perfect, free-standing cuts through the crystal, relaxed in r²SCAN, and scaled to each other method's lattice. The cover has one atom in each repeat of the bare film, or 8.2 per nm². It's perfectly ordered, so it changes the bands but scatters nothing. Its atoms lie 3.8 Å apart, in rows that are 3.3 Å apart and run at 60° to [10-1] and 30° to [1-21]. Sizes are nominal. The ballistic conductance counts the open channels at 300 K, and isn't a resistivity. It hasn't been checked against measurements."], "members": [{"member": "Cl", "r²SCAN": -17.0, "PBEsol": -16.0, "RPBE": -17.0}, {"member": "F", "r²SCAN": -16.0, "PBEsol": -16.0, "RPBE": -16.0}, {"member": "H", "r²SCAN": -17.0, "PBEsol": -16.0, "RPBE": -16.0}, {"member": "N", "note": "In r²SCAN the cover is unstable to its molecules at this coverage.", "r²SCAN": -18.0, "PBEsol": -19.0, "RPBE": -20.0}, {"member": "O", "r²SCAN": -4.0, "PBEsol": -4.0, "RPBE": -4.0}], "agreement": {"margin": 3.0, "all methods": {"on_each_member's_sign": {"agree": 5, "disagree": 0}, "on_each_pair's_order": {"agree": 4, "disagree": 0, "too_close_to_tell": 6}}, "PBEsol against r²SCAN": {"on_each_member's_sign": {"agree": 5, "disagree": 0}, "on_each_pair's_order": {"agree": 4, "disagree": 0, "too_close_to_tell": 6}, "mean_difference": 0.2, "mean_absolute_difference_as_percent_of_the_mean_size": 4.2, "mean_absolute_difference_in_changes_between_members_as_percent_of_their_mean_size": 17.2}, "RPBE against r²SCAN": {"on_each_member's_sign": {"agree": 5, "disagree": 0}, "on_each_pair's_order": {"agree": 4, "disagree": 0, "too_close_to_tell": 6}, "mean_difference": -0.2, "mean_absolute_difference_as_percent_of_the_mean_size": 4.2, "mean_absolute_difference_in_changes_between_members_as_percent_of_their_mean_size": 20.7}}}, {"quantity": "the change in the ballistic conductance along [1-21], in % of the bare film's", "methods_and_checks": ["Plane-wave DFT in VASP, for perfect, free-standing cuts through the crystal, relaxed in r²SCAN, and scaled to each other method's lattice. The cover has one atom in each repeat of the bare film, or 8.2 per nm². It's perfectly ordered, so it changes the bands but scatters nothing. Its atoms lie 3.8 Å apart, in rows that are 3.3 Å apart and run at 60° to [10-1] and 30° to [1-21]. Sizes are nominal. The ballistic conductance counts the open channels at 300 K, and isn't a resistivity. It hasn't been checked against measurements."], "members": [{"member": "Cl", "r²SCAN": -18.0, "PBEsol": -17.0, "RPBE": -17.0}, {"member": "F", "r²SCAN": -17.0, "PBEsol": -16.0, "RPBE": -16.0}, {"member": "H", "r²SCAN": -16.0, "PBEsol": -15.0, "RPBE": -15.0}, {"member": "N", "note": "In r²SCAN the cover is unstable to its molecules at this coverage.", "r²SCAN": -15.0, "PBEsol": -16.0, "RPBE": -16.0}, {"member": "O", "r²SCAN": -17.0, "PBEsol": -18.0, "RPBE": -18.0}], "agreement": {"margin": 3.0, "all methods": {"on_each_member's_sign": {"agree": 5, "disagree": 0}, "on_each_pair's_order": {"agree": 0, "disagree": 0, "too_close_to_tell": 10}}, "PBEsol against r²SCAN": {"on_each_member's_sign": {"agree": 5, "disagree": 0}, "on_each_pair's_order": {"agree": 0, "disagree": 0, "too_close_to_tell": 10}, "mean_difference": 0.2, "mean_absolute_difference_as_percent_of_the_mean_size": 6.0, "mean_absolute_difference_in_changes_between_members_as_percent_of_their_mean_size": null}, "RPBE against r²SCAN": {"on_each_member's_sign": {"agree": 5, "disagree": 0}, "on_each_pair's_order": {"agree": 0, "disagree": 0, "too_close_to_tell": 10}, "mean_difference": 0.2, "mean_absolute_difference_as_percent_of_the_mean_size": 6.0, "mean_absolute_difference_in_changes_between_members_as_percent_of_their_mean_size": null}}}]}